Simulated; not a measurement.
{"formula": "YNi4", "space_group": "C2/m", "property": "magnetic ground state among collinear orders", "method": {"name": "r²SCAN", "program": "dft", "known_error": "On metals of V to Ni other than oxides and halides in our tests, it told rightly whether a magnet has a net moment or is an antiferromagnet in 82 of 96, made strong magnets' net moments 14% too large on average, and gave moments to 13 of 22 that have no magnetic order. Its competing phases and elements may have used any of our builds. Put on one zero, their energies agreed within 0.13 meV per atom in nine of ten, but about one magnetic run in fifty ended in another state."}, "notes": ["The moments are spins alone, and a site's is that within a sphere whose radius is about 0.4 of its atom's shortest bond.", "A label such as Y1 counts that element's sites, in the structure's order.", "Moments that are too large can reverse the polarisation's sign, as they do in iron.", "In our tests r²SCAN made most magnetic metals' net moments too large, a few by over half. A weak moment can be several times too large, and even a large one may not be real."], "caution": "Some of these results are doubtful; see the notes after them.", "structure": {"cell": {"a": 4.813, "b": 8.447, "c": 10.114, "beta": 99.44}, "sites": [["Y", "2a", 0, 0, 0], ["Y", "4i", 0.13, 0, 0.3567], ["Ni", "4g", 0, 0.3347, 0], ["Ni", "4i", 0.4301, 0, 0.8002], ["Ni", "8j", 0.1321, 0.3206, 0.4027], ["Ni", "8j", 0.1847, 0.2502, 0.8041]], "relaxed_in": "r²SCAN", "starting_structure": "a guess, made by putting other elements into another crystal's structure, and relaxing or resizing it with learned potentials"}, "values": {"magnetic_order": "ferromagnetic", "kind_of_order_is_decided_in_this_method": false, "net_moment_μB_per_formula_unit": 1.13, "magnetisation_T": 0.19, "site_moments_μB": {"Y1": -0.07, "Y2": -0.06, "Ni1": 0.39, "Ni2": 0.41, "Ni3": 0.29, "Ni4": 0.41}, "spin_polarisation_at_fermi_level_percent": -53, "list_of_orders": [{"order": "parallel spins", "energy_meV_per_magnetic_atom": 0}, {"order": "spins opposed in none of the Ni2–Ni2 pairs at 4.86 Å, all of the Ni4–Ni4 pairs at 6.12 Å and all of the Ni2–Ni2 pairs at 6.22 Å (0.4 μB on only 2/3 of the Ni)", "energy_meV_per_magnetic_atom": 2.9}, {"order": "spins opposed in all of the Ni2–Ni2 pairs at 4.86 Å and all at 6.22 Å (0.2 μB on only 1/6 of the Ni)", "energy_meV_per_magnetic_atom": 15.2}]}, "ground_state": {"method": "r²SCAN", "program": "dft", "energy_above_hull_meV_per_atom": 19}, "notes_on_the_results": {"notes": ["By their coarse meshes of k-points, the list's energies can be several meV off.", "The polarisation is averaged over about 0.1 eV, and is negative since it favours the minority spin.", "The magnetic order is undecided, since the lowest states are too close to rank with confidence. One of them has opposed spins and no net moment, and the values are for another. DFT often gives a metal weak moments that the real one lacks, so this one's may not be real.", "This is the lowest state found from 35 collinear starts. The list's distances and energies, per Ni, are from rougher runs with fewer k-points, on the structure relaxed from parallel spins. With the two compared states relaxed and with the full k-points, the best other state lies 2.8 meV per Ni higher. The list leaves out further states, from +15.2 up."]}}